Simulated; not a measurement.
{"formula": "TiF4", "space_group": "P2_1/c", "property": "phonon spectrum", "method": {"name": "harmonic phonons by finite displacements in r²SCAN+rVV10", "program": "The DFT code for the forces and phonopy 4.13 for the interpolation, with our own scripts for the force constants and sums", "known_error": "In our tests of r²SCAN on insulators without moments, the highest optical frequency at Γ, without any longitudinal shift, was typically 1.3% from the measured one (91 crystals) and the entropy at 298 K 1.2% (62), with nine in ten within about 6 and 4%, but one soft polar mode was 30% too low."}, "notes": ["The force constants are from frozen waves at 8 distinct wavevectors, on a superlattice that is at least 9 Å across.", "The LO–TO splitting is from Born charges and ε∞ found by perturbation theory with r²SCAN.", "The optical frequencies at Γ are without the shift of the longitudinal modes.", "The sums over the modes are given whether or not the crystal survives to each temperature, and leave out anharmonicity and thermal expansion.", "An instability between the calculated wavevectors could be missed, as could a weak one to a uniform strain.", "The Debye temperature is that of a Debye spectrum with the same mean frequency, and can lie far from the usual one, which rests on the sound waves.", "The dispersion's lines are in the reciprocal axes of the conventional cell, and run from Γ up to the wave that doubles the primitive cell. A point with * is interpolated, which is least sure for the lowest branches, and can make a real mode imaginary. At ζ = 0 the longitudinal modes have their shift for that direction. On a superlattice under 10 Å across, a low mode with * can be off by half or more, as one was in our test of HfVGe. Here the interpolation may well make the lowest modes too soft.", "Wavevectors q are in the reciprocal axes of the conventional cell.", "The remaining notes are on the crystal's structure and ground state.", "The gap of a halide in r²SCAN+rVV10 is typically 25 to 35% too narrow, by our tests."], "caution": "Some of these results are doubtful; see the notes after them.", "structure": {"cell": {"a": 4.987, "b": 5.425, "c": 9.151, "beta": 97.23}, "sites": [["Ti", "4e", 0.1614, 0.1527, 0.1311], ["F", "4e", 0.0045, 0.6297, 0.7485], ["F", "4e", 0.206, 0.6076, 0.4935], ["F", "4e", 0.2504, 0.1228, 0.5106], ["F", "4e", 0.4709, 0.1029, 0.2383]], "relaxed_in": "r²SCAN+rVV10", "starting_structure": "a guess, made by putting other elements into another crystal's structure, and relaxing or resizing it with learned potentials"}, "values": {"has_imaginary_modes": false, "highest_frequency_cm-1": 829, "optical_frequencies_at_gamma_cm-1": [72, 77, 83, 84, 102, 109, 118, 118, 127, 133, 154, 163, 163, 170, 181, 183, 187, 190, 196, 198, 204, 207, 213, 219, 235, 235, 248, 249, 262, 268, 270, 275, 295, 296, 307, 309, 339, 346, 372, 376, 380, 487, 491, 498, 533, 533, 542, 586, 606, 730, 743, 753, 754, 755, 767, 793, 798], "highest_longitudinal_frequency_at_gamma_cm-1": 829, "frequencies_at_zone_boundary_cm-1": {"q = (0, 0, 1/2)": [39, 39, 55, 55, 79, 79, 100, 100, 100, 100, 128, 128, 148, 148, 157, 157, 180, 180, 182, 182, 193, 193, 199, 199, 215, 215, 232, 232, 243, 243, 262, 262, 279, 279, 287, 287, 304, 304, 325, 325, 371, 371, 379, 379, 493, 493, 536, 536, 540, 540, 614, 614, 740, 740, 761, 761, 773, 773, 813, 813], "q = (1/2, 0, 0)": [56, 56, 73, 78, 79, 85, 97, 106, 111, 111, 117, 125, 136, 153, 155, 167, 167, 171, 176, 179, 190, 190, 192, 209, 210, 220, 225, 229, 236, 248, 249, 251, 259, 268, 287, 290, 300, 302, 312, 331, 370, 375, 380, 400, 478, 487, 491, 528, 532, 539, 605, 625, 742, 748, 749, 757, 784, 785, 791, 792], "q = (1/2, 0, 1/2)": [63, 63, 76, 76, 89, 89, 93, 93, 117, 117, 128, 128, 130, 130, 160, 160, 172, 172, 183, 183, 185, 185, 199, 199, 218, 218, 221, 221, 247, 247, 259, 259, 272, 272, 282, 282, 299, 299, 320, 320, 372, 372, 390, 390, 481, 481, 511, 511, 537, 537, 617, 617, 746, 746, 756, 756, 783, 783, 789, 789], "q = (0, 1/2, 1/2)": [69, 69, 81, 81, 85, 85, 125, 125, 133, 133, 134, 134, 149, 149, 161, 161, 166, 166, 179, 179, 188, 188, 206, 206, 224, 224, 225, 225, 247, 247, 248, 248, 269, 269, 276, 276, 294, 294, 330, 330, 358, 358, 376, 376, 501, 501, 522, 522, 578, 578, 586, 586, 739, 739, 747, 747, 764, 764, 806, 806], "q = (1/2, 1/2, 0)": [70, 70, 89, 89, 103, 103, 118, 118, 122, 122, 133, 133, 149, 149, 158, 158, 167, 167, 181, 181, 191, 191, 210, 210, 222, 222, 224, 224, 243, 243, 250, 250, 262, 262, 276, 276, 287, 287, 323, 323, 373, 373, 386, 386, 491, 491, 532, 532, 561, 561, 572, 572, 740, 740, 761, 761, 762, 762, 797, 797], "q = (0, 1/2, 0)": [72, 72, 77, 77, 100, 100, 121, 121, 130, 130, 133, 133, 142, 142, 156, 156, 166, 166, 177, 177, 188, 188, 214, 214, 219, 219, 228, 228, 242, 242, 256, 256, 272, 272, 277, 277, 296, 296, 328, 328, 358, 358, 376, 376, 494, 494, 529, 529, 555, 555, 616, 616, 738, 738, 742, 742, 764, 764, 808, 808], "q = (1/2, 1/2, 1/2)": [75, 75, 82, 82, 93, 93, 120, 120, 125, 125, 135, 135, 146, 146, 163, 163, 174, 174, 184, 184, 195, 195, 200, 200, 221, 221, 226, 226, 246, 246, 247, 247, 263, 263, 266, 266, 289, 289, 327, 327, 373, 373, 384, 384, 500, 500, 527, 527, 562, 562, 568, 568, 749, 749, 750, 750, 778, 778, 786, 786]}, "dispersion_cm-1": {"(ζ, 0, 0)": {"ζ = 0": [0, 0, 0, 72, 77, 83, 84, 102, 109, 118, 118, 127, 133, 154, 163, 163, 170, 181, 183, 187, 194, 196, 198, 204, 207, 214, 219, 235, 235, 248, 249, 264, 268, 270, 279, 295, 296, 307, 309, 339, 372, 372, 376, 381, 487, 491, 498, 533, 533, 542, 606, 625, 743, 753, 754, 755, 767, 793, 798, 813], "ζ = 1/4*": [33, 38, 48, 79, 79, 85, 89, 100, 114, 114, 115, 124, 134, 157, 160, 165, 173, 178, 180, 182, 186, 192, 192, 207, 209, 216, 225, 231, 244, 244, 250, 254, 263, 269, 287, 291, 298, 305, 310, 335, 371, 376, 377, 390, 487, 489, 492, 526, 535, 541, 608, 624, 743, 744, 754, 760, 772, 789, 792, 806], "ζ = 1/2": [56, 56, 73, 78, 79, 85, 97, 106, 111, 111, 117, 125, 136, 153, 155, 167, 167, 171, 176, 179, 190, 190, 192, 209, 210, 220, 225, 229, 236, 248, 249, 251, 259, 268, 287, 290, 300, 302, 312, 331, 370, 375, 380, 400, 478, 487, 491, 528, 532, 539, 605, 625, 742, 748, 749, 757, 784, 785, 791, 792]}, "(0, ζ, 0)": {"ζ = 0": [0, 0, 0, 72, 77, 83, 84, 104, 109, 118, 119, 127, 133, 154, 163, 164, 170, 183, 186, 187, 190, 196, 198, 204, 208, 213, 235, 235, 247, 249, 257, 263, 268, 270, 275, 295, 307, 308, 309, 339, 346, 372, 380, 381, 487, 491, 498, 533, 542, 586, 606, 671, 730, 743, 753, 754, 755, 767, 798, 829], "ζ = 1/4*": [28, 39, 65, 84, 88, 89, 96, 116, 119, 124, 126, 138, 138, 150, 150, 158, 173, 175, 178, 184, 190, 193, 199, 212, 218, 218, 227, 235, 242, 248, 253, 266, 268, 272, 274, 289, 301, 303, 316, 334, 350, 371, 373, 379, 488, 494, 512, 532, 545, 582, 598, 653, 732, 740, 748, 750, 759, 766, 800, 821], "ζ = 1/2": [72, 72, 77, 77, 100, 100, 121, 121, 130, 130, 133, 133, 142, 142, 156, 156, 166, 166, 177, 177, 188, 188, 214, 214, 219, 219, 228, 228, 242, 242, 256, 256, 272, 272, 277, 277, 296, 296, 328, 328, 358, 358, 376, 376, 494, 494, 529, 529, 555, 555, 616, 616, 738, 738, 742, 742, 764, 764, 808, 808]}, "(0, 0, ζ)": {"ζ = 0": [0, 0, 0, 72, 77, 83, 84, 102, 118, 118, 121, 127, 134, 154, 163, 163, 170, 181, 183, 187, 191, 196, 198, 204, 207, 219, 222, 235, 248, 249, 262, 268, 270, 274, 284, 295, 296, 309, 313, 339, 372, 372, 376, 381, 487, 498, 533, 533, 542, 544, 606, 622, 735, 753, 754, 755, 767, 793, 798, 819], "ζ = 1/4*": [21, 28, 42, 64, 69, 88, 90, 101, 107, 112, 128, 128, 138, 150, 160, 162, 173, 181, 182, 188, 190, 195, 195, 203, 209, 225, 226, 229, 243, 254, 255, 267, 273, 280, 283, 292, 299, 309, 315, 335, 370, 374, 376, 381, 489, 497, 532, 537, 540, 543, 608, 620, 736, 746, 758, 759, 767, 784, 805, 817], "ζ = 1/2": [39, 39, 55, 55, 79, 79, 100, 100, 100, 100, 128, 128, 148, 148, 157, 157, 180, 180, 182, 182, 193, 193, 199, 199, 215, 215, 232, 232, 243, 243, 262, 262, 279, 279, 287, 287, 304, 304, 325, 325, 371, 371, 379, 379, 493, 493, 536, 536, 540, 540, 614, 614, 740, 740, 761, 761, 773, 773, 813, 813]}}, "density_of_states": {"bin_width_cm-1": 50, "percent_of_modes": [1, 10, 12, 14, 13, 12, 4, 7, 0, 3, 5, 3, 2, 0, 4, 8, 1]}, "mean_frequency_cm-1": 324, "mean_frequency_by_element_cm-1": {"Ti": 355, "F": 316}, "debye_temperature_of_the_mean_frequency_K": 622, "widest_gap_cm-1": 78, "branch_groups": [{"branches": 40, "range_cm-1": [0, 339], "kinetic_energy_percent": {"F": 81, "Ti": 19}}, {"branches": 4, "range_cm-1": [346, 400], "kinetic_energy_percent": {"F": 89, "Ti": 11}}, {"branches": 8, "range_cm-1": [478, 671], "kinetic_energy_percent": {"F": 78, "Ti": 22}}, {"branches": 8, "range_cm-1": [729, 829], "kinetic_energy_percent": {"F": 70, "Ti": 30}}], "zero_point_energy_meV_per_atom": 60.3, "vibrational_free_energy_meV_per_atom": {"50 K": 60, "100 K": 58, "200 K": 46, "298 K": 26, "600 K": -71, "1000 K": -257}, "vibrational_entropy_J_per_K_mol_atoms": {"50 K": 1.8, "100 K": 6.5, "200 K": 15.7, "298 K": 22.9, "600 K": 38.2, "1000 K": 50.4}, "isochoric_heat_capacity_J_per_K_mol_atoms": {"50 K": 3.9, "100 K": 9.9, "200 K": 16.5, "298 K": 19.8, "600 K": 23.3, "1000 K": 24.3}, "isochoric_specific_heat_at_298_K_J_per_g_K": 0.799, "mean_on_site_force_constant_N_per_m": {"Ti": 535, "F": 163}, "rms_displacement_along_one_axis_at_298_K_Å": null, "rms_displacement_along_one_axis_at_0_K_Å": null, "rms_displacement_by_axis_at_298_K_Å": null}, "measured": ["Measured on TiF4 (amorphous): heat capacity 114.27 J/(mol K) (298 K).", "Measured on TiF4 (Pnma): heat capacity 114.3 J/(mol K) (298.15 K).", "Measured on TiF4 (Pnma): standard entropy 133.96 J/(mol K) (298 K).", "Measured on TiF4 (amorphous): standard entropy 133.97 J/(mol K) (298 K).", "Measured on TiF4 (Pnma): standard entropy 131.1 J/(mol K) (298 K)."], "ground_state": {"method": "r²SCAN+rVV10", "program": "dft", "energy_above_hull_meV_per_atom": 10, "magnetic_order": "none"}, "notes_on_the_results": {"notes": ["No mode is imaginary at the wavevectors that were calculated. Between them the interpolation dips to 11i cm⁻¹ in a few modes, which is probably its own error. Calculated directly at q = (1/6, 0, −1/6), where it gave 11i, the lowest mode is 27 cm⁻¹.", "The zone's boundary is listed only where a wave doubles the cell. The softest mode there has 61% of its kinetic energy on F and 39% on Ti. F moves furthest.", "The displacements are unsettled and may be far off, and the sums at 50 to 200 K are less sure than the rest, since they rest on the longest waves, which the interpolation makes too soft.", "The remaining notes are on the crystal's structure and ground state.", "The crystal lies 10 meV per atom above another structure of this formula, one from our own calculations in space group P-42_1m."]}, "run_times": {"this_property": ["r²SCAN+rVV10 single point (20 atoms, 64 k-points): 35 s on 4 vCPUs (Intel Xeon).", "r²SCAN+rVV10 single point, 155 runs: from 5 s (20 atoms, 64 k-points) to 2.6 min (120 atoms, 15 k-points) on 16 vCPUs, summing to 91 min.", "r²SCAN DFPT permittivity and Born charges with their ground state (20 atoms, 36 k-points, further k-points of its own for the field's response): 28 s on 16 vCPUs (Intel Xeon).", "phonopy, phonon spectrum and thermal properties from given force constants (20 atoms): 17 s on 4 vCPUs (Intel Xeon).", "phonopy, phonon density of states from given force constants (20 atoms): 5 s on 4 vCPUs (Intel Xeon).", "phonopy, phonon dispersion from given force constants (20 atoms): 1 s on 4 vCPUs (Intel Xeon).", "Together these used 24 vCPU-hours."]}}